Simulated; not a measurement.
{"material": "I4/mmm Cs₂HgO₂(101) on Pnnm In₄Se₃(010)", "family": "junctions of semiconductors and insulators", "design": {"substrate": "In4Se3", "film": "Cs2HgO2", "fit": 1}, "method": "One abrupt interface between two stoichiometric slabs in vacuum, at 0 K, with the film strained to the substrate. Indices are on the axes of each space group's standard setting. Each crystal was relaxed beforehand in r²SCAN+rVV10 in VASP. The learned potential PET-MAD ranked its faces and endings, and with D3 chose the arrangement, and but for magnetic metals and some other magnets set the film's thinning and inner displacements and each slab's far face, which DFT holds as they are. r²SCAN+rVV10 in our DFT code (PAW, 480 eV, dipole correction) relaxed up to 6 Å on each side of the interface, and the same atoms of each slab alone, for up to three pairs of endings. The values are those of the pair with the highest work of separation less the cost of its two cuts, which is the potential's less what the bare slabs gain in DFT. Band edges are those of the unstrained bulk crystals in HSE06, plus any spin–orbit shift from r²SCAN in VASP, lined up by the atoms' potentials in each slab's middle, and followed to the interface along any field there.", "check_against_measurements": {"summary": "The valence offsets were compared with published measurements on 103 pairs, whatever face was measured, and the conduction offsets on 40, many of them derived from measured gaps. They were 0.91 and 0.93 eV off (root mean square). Half of the valence offsets were within 0.38 eV, but 19 missed by over 1 eV, and the worst by 3.9 eV. Sorted afterwards, those with a face that is said to be made neutral by a partly filled plane, or with a warning of a field, did no better than predicting no change, and those with a gap of over 6 eV were about 1.2 eV off. The work and the dipole are unchecked. About a fifth of the library was added after this comparison: most of its magnets, ordered alloys and semimetals, every crystal of over 24 atoms, and those with Pr, Nd or a noble gas.", "properties": {"valence offset": {"bar": "missed, with a mean error in a change of 0.92 eV, against a bar of 0.35 and 1.76 for predicting no change", "least_change_taken_as_resolved": "0.95 eV"}, "conduction offset": {"bar": "missed, with a mean error in a change of 0.70 eV, against a bar of 0.35 and 1.42 for predicting no change", "least_change_taken_as_resolved": "0.95 eV"}}}, "known_limit": "Our DFT code often warns that a k-mesh, which is shifted off Γ, lacks the crystal's symmetry. For 107 bulk crystals with that warning, the HSE06 gaps were within 0.1 eV of VASP's. Its effect on the slabs is untested.", "warnings": ["Only those faces of In₄Se₃ that have small cells were tried, so it may have one of lower energy.", "Nothing tests how far the two crystals would react in time, or whether this interface could be grown. Other faces, endings or oxygen contents can give very different values."], "caution": "Some of these results are doubtful; see the notes after them.", "substrate": {"formula": "In4Se3", "space_group": "Pnnm", "lattice_lengths_A": [12.372, 15.444, 4.085], "face": "(010)", "cells_in_the_ending": 1, "outer_planes_before_relaxing": "InSe, In at 1.7 Å, Se at 2.6 Å", "on_the_relaxed_bare_face": "each element's outermost atom lies at a depth of 0.0 Å for Se and 0.4 Å for In", "hse06_gap_eV": 0.62, "r2scan_rvv10_gap_without_spin_orbit_coupling_eV": 0.45, "spin_orbit_coupling_included": true, "bare_ionisation_energy_eV": 4.86, "bare_electron_affinity_eV": 4.23}, "film": {"formula": "Cs2HgO2", "space_group": "I4/mmm", "lattice_lengths_A": [4.358, 4.358, 14.579], "face": "(101)", "cells_in_the_ending": 1, "outer_planes_before_relaxing": "Cs, O at 0.8 Å, Hg at 1.4 Å, O at 2.0 Å", "on_the_relaxed_bare_face": "each element's outermost atom lies at a depth of 0.0 Å for Cs, 1.0 Å for O and 1.2 Å for Hg", "note": "The lattice lengths are the unstrained crystal's, and the bare levels the strained film's.", "hse06_gap_eV": 3.41, "r2scan_rvv10_gap_without_spin_orbit_coupling_eV": 2.44, "spin_orbit_coupling_included": true, "bare_ionisation_energy_eV": 3.9, "bare_electron_affinity_eV": 0.5}, "fit": "3 cells of Cs₂HgO₂(101) on 2 of In₄Se₃(010), with [1-1-1] along [001], in 101.1 Å² and 159 atoms; the film is strained by +3.7% and −2.0% in the plane and +0.2% along its normal", "values": {"valence_offset_eV": -1.85, "conduction_offset_eV": 0.93, "work_of_separation_J_per_m2": 0.44, "shortest_distance_across_A": 2.16, "interface_dipole_eV": -2.8, "alignment": "straddling (type I), with the lower conduction edge in In₄Se₃ and the higher valence edge in In₄Se₃"}, "standard_errors": {}, "definitions": {"valence_offset_eV": "The film's valence edge less the substrate's.", "conduction_offset_eV": "The film's conduction edge less the substrate's.", "work_of_separation_J_per_m2": "The energy to part the interface into two relaxed slabs, with the film still strained.", "shortest_distance_across_A": "The shortest distance between an atom of the substrate and one of the film.", "interface_dipole_eV": "How far joining raises the film's levels against the substrate's, from where a common vacuum level puts them."}, "search": ["the learned potential PET-MAD, with D3's dispersion, relaxed 32 placings, and has a work of separation of 0.43 J/m² for this one", "In₄Se₃ ends, before relaxing and in one cell of its face, in InSe, In at 1.7 Å, Se at 2.6 Å", "Cs₂HgO₂ ends, before relaxing and in one cell of its face, in Cs, O at 0.8 Å, Hg at 1.4 Å, O at 2.0 Å"], "other_endings": [], "bonding": "shortest distance across 2.16 Å (O–In, the film's atom first); contacts within 1.17 times their covalent radii and 0.7 Å of both atoms' shortest: O–In 2.0 per nm² at 2.16–2.22 Å, Cs–Se 4.0 per nm² at 3.49–3.93 Å, Cs–In 1.0 per nm² at 3.94 Å", "structure": {"cell_A": [[-8.17, 0.0, 0.0], [-4.085, -12.372, 0.0], [0.0, 0.0, 60.48]], "symbols": "In Se In Se In In Se Se In In Se In Se In In Se In Se In In Se Se In In Se In Se In In Se In Se In In Se Se In In Se In Se In In Se In Se In In Se Se In In Se In Se In In Se In Se In In Se Se In In Se In Se In In Se In Se In In Se Se In In Se In Se In Cs O Hg O Cs Cs O Hg O Cs Cs O Hg O Cs Cs O Hg O Cs Cs O Hg O Cs Cs O Hg O Cs Cs O Hg O Cs Cs O Hg O Cs Cs O Hg O Cs Cs O Hg O Cs Cs O Hg O Cs Cs O Hg O Cs Cs O Hg O Cs Cs O Hg O Cs Cs O Hg O Cs", "substrate_atoms": 84, "positions_from_the_learned_potential_A": [[-8.17, -1.36, 7.11], [-8.17, -4.22, 6.74], [-6.13, -4.48, 8.37], [-6.13, -1.93, 9.41], [-6.12, -5.86, 10.78], [-8.17, -1.94, 11.24], [-6.12, -10.63, 11.27], [-8.17, -4.49, 12.03], [-6.13, -8.22, 12.31], [-8.16, -11.85, 12.56], [-8.17, -8.05, 14.07], [-6.13, -4.88, 14.43], [-6.13, -1.93, 14.43], [-8.17, -10.59, 15.03], [-8.17, -1.78, 16.1], [-6.13, -10.44, 16.7], [-6.13, -7.49, 16.71], [-8.17, -4.32, 17.07], [-8.17, -0.32, 18.46], [-6.13, -4.2, 18.82], [-8.17, -7.91, 19.1], [-6.13, -1.72, 19.76], [-8.17, -10.38, 20.03], [-6.13, -6.5, 20.4], [-6.13, -10.51, 21.79], [-8.17, -1.3, 22.15], [-8.17, -4.26, 22.16], [-6.13, -7.97, 22.75], [-6.13, -4.41, 23.83], [-8.17, -8.11, 24.42], [-8.17, -11.07, 24.43], [-6.13, -1.87, 24.79], [-6.12, -5.7, 26.28], [-8.17, -2.03, 26.54], [-6.14, -10.64, 26.78], [-8.16, -4.44, 27.58], [-6.13, -8.11, 27.7], [-8.14, -12.02, 28.05], [-8.18, -8.1, 29.47], [-8.3, -10.64, 30.46], [-6.2, -10.3, 32.06], [-6.31, -7.35, 31.55], [-4.09, -1.36, 7.11], [-4.09, -4.22, 6.74], [-2.05, -4.48, 8.37], [-2.04, -1.93, 9.41], [-2.04, -5.86, 10.78], [-4.09, -1.94, 11.24], [-10.2, -10.63, 11.27], [-4.08, -4.49, 12.03], [-10.22, -8.22, 12.31], [-4.07, -11.85, 12.56], [-4.09, -8.05, 14.07], [-2.04, -4.88, 14.43], [-2.04, -1.93, 14.43], [-4.09, -10.59, 15.03], [-4.09, -1.78, 16.1], [-10.21, -10.44, 16.7], [-10.21, -7.49, 16.71], [-4.09, -4.32, 17.07], [-4.09, -0.32, 18.46], [-2.04, -4.2, 18.82], [-4.09, -7.91, 19.1], [-2.04, -1.72, 19.76], [-4.09, -10.38, 20.03], [-10.21, -6.5, 20.4], [-10.21, -10.51, 21.79], [-4.09, -1.3, 22.15], [-4.09, -4.26, 22.16], [-10.21, -7.97, 22.75], [-2.04, -4.41, 23.83], [-4.09, -8.11, 24.42], [-4.09, -11.07, 24.43], [-2.04, -1.87, 24.79], [-2.04, -5.66, 26.3], [-4.09, -2.03, 26.55], [-10.22, -10.66, 26.83], [-4.09, -4.44, 27.58], [-10.25, -8.1, 27.67], [-4.13, -12.02, 28.03], [-4.08, -8.09, 29.48], [-4.11, -10.61, 30.42], [-10.31, -10.89, 32.07], [-8.57, -7.69, 33.63], [-6.98, -5.76, 53.74], [-9.53, -5.16, 52.72], [-3.22, -4.61, 52.47], [-5.1, -4.06, 52.12], [-9.24, -7.51, 50.96], [-5.48, -6.21, 49.69], [-8.25, -5.69, 48.79], [-1.79, -4.91, 48.17], [-3.5, -4.13, 47.55], [-7.78, -7.84, 46.78], [-4.1, -6.45, 45.38], [-7.02, -6.03, 44.6], [-8.73, -5.24, 43.99], [-2.27, -4.47, 43.37], [-5.19, -4.05, 42.6], [-2.87, -6.79, 41.19], [-5.79, -6.37, 40.42], [-7.5, -5.58, 39.8], [-9.27, -4.92, 39.23], [-3.94, -4.27, 38.37], [-9.93, -7.07, 37.21], [-4.42, -6.31, 35.99], [-6.31, -6.1, 35.48], [-8.24, -5.96, 34.98], [-2.78, -4.69, 34.06], [-8.34, -9.89, 53.74], [-10.89, -9.28, 52.72], [-4.58, -8.74, 52.47], [-6.46, -8.19, 52.12], [-10.6, -11.64, 50.96], [-6.84, -10.33, 49.69], [-9.61, -9.82, 48.79], [-3.15, -9.03, 48.17], [-4.86, -8.26, 47.55], [-9.14, -11.96, 46.78], [-5.46, -10.58, 45.38], [-8.38, -10.16, 44.6], [-10.09, -9.37, 43.99], [-3.64, -8.59, 43.37], [-6.55, -8.18, 42.6], [-4.24, -10.91, 41.19], [-7.16, -10.49, 40.42], [-8.86, -9.71, 39.8], [-10.65, -9.07, 39.23], [-5.25, -8.51, 38.45], [-10.9, -11.33, 37.03], [-5.51, -10.72, 36.12], [-7.26, -9.98, 35.64], [-9.01, -9.08, 35.23], [-3.88, -8.87, 34.35], [-5.62, -1.64, 53.74], [-8.17, -1.03, 52.72], [-1.86, -0.49, 52.47], [-7.83, -12.31, 52.12], [-7.88, -3.39, 50.96], [-4.11, -2.08, 49.69], [-6.89, -1.57, 48.79], [-0.43, -0.78, 48.17], [-2.14, -0.01, 47.55], [-6.42, -3.71, 46.78], [-2.74, -2.33, 45.38], [-5.66, -1.91, 44.6], [-7.37, -1.12, 43.99], [-0.91, -0.35, 43.37], [-7.91, -12.3, 42.6], [-1.51, -2.67, 41.19], [-4.43, -2.25, 40.42], [-6.14, -1.46, 39.8], [-7.9, -0.8, 39.19], [-2.44, -0.26, 38.32], [-8.31, -3.13, 36.97], [-2.75, -2.41, 35.81], [-4.65, -1.85, 35.59], [-6.54, -1.39, 35.49], [-0.73, -0.64, 34.08]], "relaxed_positions_A": [[-8.17, -1.36, 7.11], [-8.17, -4.22, 6.74], [-6.13, -4.48, 8.37], [-6.13, -1.93, 9.41], [-6.12, -5.86, 10.78], [-8.17, -1.94, 11.24], [-6.12, -10.63, 11.27], [-8.17, -4.49, 12.03], [-6.13, -8.22, 12.31], [-8.16, -11.85, 12.56], [-8.17, -8.05, 14.07], [-6.13, -4.88, 14.43], [-6.13, -1.93, 14.43], [-8.17, -10.59, 15.03], [-8.17, -1.78, 16.1], [-6.13, -10.44, 16.7], [-6.13, -7.49, 16.71], [-8.17, -4.32, 17.07], [-8.17, -0.32, 18.46], [-6.13, -4.2, 18.82], [-8.17, -7.91, 19.1], [-6.13, -1.72, 19.76], [-8.17, -10.38, 20.03], [-6.13, -6.5, 20.4], [-6.13, -10.51, 21.79], [-8.17, -1.3, 22.15], [-8.17, -4.26, 22.16], [-6.13, -7.97, 22.75], [-6.13, -4.41, 23.83], [-8.17, -8.11, 24.42], [-8.17, -11.07, 24.43], [-6.13, -1.87, 24.79], [-6.12, -5.65, 26.32], [-8.17, -2.01, 26.53], [-6.15, -10.58, 26.77], [-8.16, -4.39, 27.63], [-6.13, -8.08, 27.71], [-8.16, -11.99, 28.03], [-8.18, -8.09, 29.49], [-8.31, -10.65, 30.45], [-6.22, -10.33, 32.08], [-6.33, -7.43, 31.56], [-4.09, -1.36, 7.11], [-4.09, -4.22, 6.74], [-2.05, -4.48, 8.37], [-2.04, -1.93, 9.41], [-2.04, -5.86, 10.78], [-4.09, -1.94, 11.24], [-10.2, -10.63, 11.27], [-4.08, -4.49, 12.03], [-10.22, -8.22, 12.31], [-4.07, -11.85, 12.56], [-4.09, -8.05, 14.07], [-2.04, -4.88, 14.43], [-2.04, -1.93, 14.43], [-4.09, -10.59, 15.03], [-4.09, -1.78, 16.1], [-10.21, -10.44, 16.7], [-10.21, -7.49, 16.71], [-4.09, -4.32, 17.07], [-4.09, -0.32, 18.46], [-2.04, -4.2, 18.82], [-4.09, -7.91, 19.1], [-2.04, -1.72, 19.76], [-4.09, -10.38, 20.03], [-10.21, -6.5, 20.4], [-10.21, -10.51, 21.79], [-4.09, -1.3, 22.15], [-4.09, -4.26, 22.16], [-10.21, -7.97, 22.75], [-2.04, -4.41, 23.83], [-4.09, -8.11, 24.42], [-4.09, -11.07, 24.43], [-2.04, -1.87, 24.79], [-2.04, -5.6, 26.33], [-4.09, -2.0, 26.53], [-10.24, -10.6, 26.87], [-4.09, -4.38, 27.63], [-10.28, -8.05, 27.69], [-4.16, -11.99, 28.02], [-4.1, -8.06, 29.53], [-4.12, -10.62, 30.42], [-10.31, -10.92, 32.08], [-8.59, -7.62, 33.63], [-6.93, -5.77, 53.64], [-9.49, -5.16, 52.62], [-3.17, -4.62, 52.37], [-5.06, -4.07, 52.02], [-9.19, -7.52, 50.86], [-5.43, -6.21, 49.59], [-8.2, -5.7, 48.69], [-1.74, -4.91, 48.07], [-3.46, -4.14, 47.46], [-7.73, -7.84, 46.68], [-4.06, -6.46, 45.28], [-6.98, -6.04, 44.51], [-8.68, -5.25, 43.89], [-2.23, -4.48, 43.27], [-5.14, -4.06, 42.5], [-2.83, -6.8, 41.1], [-5.75, -6.38, 40.32], [-7.46, -5.59, 39.71], [-9.23, -4.93, 39.17], [-3.9, -4.28, 38.28], [-9.9, -7.07, 37.16], [-4.4, -6.33, 35.98], [-6.29, -6.1, 35.49], [-8.21, -5.92, 35.02], [-2.8, -4.65, 33.98], [-8.29, -9.89, 53.64], [-10.85, -9.29, 52.62], [-4.53, -8.74, 52.37], [-6.42, -8.19, 52.02], [-10.56, -11.64, 50.86], [-6.79, -10.34, 49.59], [-9.57, -9.82, 48.69], [-3.1, -9.04, 48.07], [-4.82, -8.26, 47.46], [-9.1, -11.97, 46.68], [-5.42, -10.58, 45.28], [-8.34, -10.16, 44.51], [-10.05, -9.37, 43.89], [-3.59, -8.6, 43.27], [-6.51, -8.18, 42.5], [-4.19, -10.92, 41.1], [-7.11, -10.5, 40.32], [-8.82, -9.71, 39.71], [-10.6, -9.07, 39.18], [-5.22, -8.52, 38.36], [-10.86, -11.3, 36.93], [-5.45, -10.71, 36.07], [-7.2, -9.95, 35.58], [-8.94, -9.05, 35.21], [-3.86, -8.83, 34.29], [-5.57, -1.65, 53.64], [-8.12, -1.04, 52.62], [-1.81, -0.5, 52.37], [-7.78, -12.32, 52.02], [-7.83, -3.39, 50.86], [-4.07, -2.09, 49.59], [-6.84, -1.58, 48.69], [-0.38, -0.79, 48.07], [-2.09, -0.01, 47.46], [-6.37, -3.72, 46.68], [-2.69, -2.33, 45.28], [-5.61, -1.91, 44.51], [-7.32, -1.13, 43.89], [-0.87, -0.35, 43.27], [-7.87, -12.31, 42.5], [-1.47, -2.67, 41.1], [-4.39, -2.25, 40.32], [-6.09, -1.46, 39.71], [-7.85, -0.79, 39.13], [-2.38, -0.26, 38.22], [-8.31, -3.18, 36.88], [-2.74, -2.41, 35.82], [-4.64, -1.86, 35.61], [-6.53, -1.41, 35.51], [-0.72, -0.65, 34.06]], "largest_force_eV_per_A": 0.047}, "notes_on_the_results": {"warnings": ["The joined cell has rearranged, moving an atom of In in In₄Se₃ by 2.2 Å, and another search could end elsewhere.", "The crystals have begun to react or mix, and the values include that. These atoms have lost at least half of their shortest bonds to their own crystal, and are bonded to the other: 1 In of In₄Se₃ (from Se to O)."]}, "run_times": ["structure search with the learned potential PET-MAD and D3 (159 atoms): 307 s on 16 vCPUs (AMD EPYC).", "r²SCAN+rVV10 potentials and edges of a bulk crystal in our DFT code, 2 runs (5 to 28 atoms): 7 to 11 s each on 16 vCPUs (AMD EPYC).", "HSE06 band edges of a bulk crystal in our DFT code (28 atoms): 13 s on 60 vCPUs (AMD EPYC).", "HSE06 band edges of a bulk crystal in our DFT code (5 atoms): 11 s on 16 vCPUs (AMD EPYC).", "r²SCAN+rVV10 relaxation of a slab in our DFT code, 3 runs (75 to 159 atoms): 81 to 1,042 s each on 16 vCPUs (AMD EPYC).", "r²SCAN+rVV10 single point of a slab in our DFT code, 3 runs (75 to 159 atoms): 64 to 351 s each on 16 vCPUs (AMD EPYC)."]}